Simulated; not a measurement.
{"series": "The (110) films of TiAl (L10) with both faces ending in Al", "what_changes": "the thickness", "about": "These values are gathered from the members' own records, and the series may have further members that aren't given here. A pair of members is compared in the methods that have both. The methods disagree on it if two put it in opposite orders, each by more than any stated margin, and it's otherwise too close to tell if one is within that margin. Signs are counted likewise. A percentage is null where the mean size is within the margin. Agreement between methods doesn't show that they're right.", "quantities": [{"quantity": "the ballistic conductance per area along [1-10], in 1/(fΩ m²)"}, {"quantity": "the ballistic conductance per area along [001], in 1/(fΩ m²)"}, {"quantity": "the excess energy over the bulk and any surplus element, for the nominal surface, as a mean of both faces, in J/m²", "methods_and_checks": ["Plane-wave DFT in VASP, for perfect, free-standing cuts through the crystal, relaxed in r²SCAN in their shortest repeat, and scaled to each other method's lattice. Sizes are nominal. The ballistic conductance counts the open channels at 300 K, and isn't a resistivity. It hasn't been checked against measurements."], "members": [{"member": "0.42 nm, of Al2Ti", "note": "Its planes and directions are indexed in the four-atom, face-centred cell.", "r²SCAN": 1.34, "PBEsol": 1.42, "RPBE": 1.15}, {"member": "0.70 nm, of Al3Ti2", "note": "Its planes and directions are indexed in the four-atom, face-centred cell. It has moments in r²SCAN, unlike the bulk in these runs. r²SCAN tends to overestimate a metal's moments, so they may be too large or spurious. The methods differ by over half on the largest moment, which is part of their spread.", "r²SCAN": 1.35, "PBEsol": 1.44, "RPBE": 1.17}, {"member": "1.27 nm, of Al5Ti4", "note": "Its planes and directions are indexed in the four-atom, face-centred cell. A start with moments didn't settle or gave no result, so a lower magnetic state may be missed.", "r²SCAN": 1.35, "PBEsol": 1.41, "RPBE": 1.14}, {"member": "1.83 nm, of Al7Ti6", "note": "Its planes and directions are indexed in the four-atom, face-centred cell. It has moments in r²SCAN, unlike the bulk in these runs. r²SCAN tends to overestimate a metal's moments, so they may be too large or spurious. The methods differ by over half on the largest moment, which is part of their spread.", "r²SCAN": 1.32, "PBEsol": 1.41, "RPBE": 1.15}, {"member": "2.95 nm, of Al11Ti10", "note": "Its planes and directions are indexed in the four-atom, face-centred cell. It has moments in r²SCAN, unlike the bulk in these runs. r²SCAN tends to overestimate a metal's moments, so they may be too large or spurious. The methods differ by over half on the largest moment, which is part of their spread.", "r²SCAN": 1.32, "PBEsol": 1.41, "RPBE": 1.15}], "agreement": {"margin": 0.03, "all methods": {"on_each_member's_sign": {"agree": 5, "disagree": 0}, "on_each_pair's_order": {"agree": 0, "disagree": 0, "too_close_to_tell": 10}}, "PBEsol against r²SCAN": {"on_each_member's_sign": {"agree": 5, "disagree": 0}, "on_each_pair's_order": {"agree": 0, "disagree": 0, "too_close_to_tell": 10}, "mean_difference": 0.082, "mean_absolute_difference_as_percent_of_the_mean_size": 6.1, "mean_absolute_difference_in_changes_between_members_as_percent_of_their_mean_size": null}, "RPBE against r²SCAN": {"on_each_member's_sign": {"agree": 5, "disagree": 0}, "on_each_pair's_order": {"agree": 0, "disagree": 0, "too_close_to_tell": 10}, "mean_difference": -0.184, "mean_absolute_difference_as_percent_of_the_mean_size": 13.8, "mean_absolute_difference_in_changes_between_members_as_percent_of_their_mean_size": null}}}]}